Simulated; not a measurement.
{"property": "nucleation of a metal on a surface: a small cluster, flat against heaped", "metal": "In", "atoms": 2, "substrate": "hydroxylated α-Al₂O₃(0001), with 15.3 bridging OH per nm²", "series": ["In clusters on hydroxylated α-Al₂O₃(0001), with 15.3 bridging OH per nm², by the number of atoms", "Clusters of 2 atoms on hydroxylated α-Al₂O₃(0001), with 15.3 bridging OH per nm², by the metal", "Clusters of 2 In atoms, by the substrate"], "slab": "The slab was cut from the bulk crystal, with 4 Al–O₃–Al layers, of which the lowest is held. Each outer Al was replaced by three H. Its back is bare and relaxed. Its cell has 154 atoms.", "method": "Plane-wave PAW DFT, with a dipole correction, a 2×2 k-mesh and 0.03 eV of Gaussian smearing, from which the energies are extrapolated to none. r²SCAN+rVV10 (cutoff 570 eV) chose the structures. PBEsol (510 eV) and rev-vdW-DF2 (510 eV) relaxed those again wherever they give a value, with no wider search. All are on r²SCAN+rVV10's lattice. HSE06+D3(BJ) (510 eV) gives single points on r²SCAN+rVV10's structures. In the DFT code each final energy had a search for lower electronic states with collinear spins, which doesn't try every magnetic order. There is no spin–orbit, zero-point or thermal term, and no vibrations were calculated. The free atom is in each method's lowest state, which needn't be the real atom's.", "search": "The learned potentials PET-MAD-S v1.6.0 and PET-OMat-S v1.0.0 (with D3) and a third one relaxed 350 random, grown and altered starts, and any that split or came within 4.3 Å of its periodic image was dropped. r²SCAN+rVV10 at 450 eV on a 1×1 k-mesh shifted off Γ began to relax 15 of their low structures, and went on with 8, of which 2 had the full settings. A potential also chose some of the relaxations' steps, but every structure here ends on DFT's own forces (at most 0.06 eV/Å, or 0.08 in the other relaxed methods).", "definitions": "A cluster is heaped if an atom sits on top of others, or stands over 1.2 Å above one and clearly further from the slab, so an upright one counts. Any other is called flat, and can be tilted, puckered or even three-dimensional. Either may be a saddle. One under which a bond of the slab has parted counts apart, as reacted. Reactions, alloying and defects weren't searched for. But for their difference, the energies are of the lower of flat and heaped, and a positive binding is a gain.", "known_errors": "This method missed our own marks against measurements. In r²SCAN+rVV10, dimers' binding on metals had a median error of 47% (0.09 eV; always guessing the measured median gives 34%), too strong in 6 of 14, with the right sign in 10 of 11 changes over 0.1 eV. Lone atoms' binding, nearly all on metals, had a median error of 26% (0.53 eV; always guessing the measured median gives 15%), too strong in 21 of 26, with the right sign in 48 of 62 changes over 0.1 eV. Whether the flat cluster of six is the lower gave the observed wetting in 50 of 59 pairs, and wrongly said 'wets' in 9 and 'does not wet' in 0, while guessing that metals alone are wetted gets 50. No nitride, silica or passivated face was among these. A search of twice the effort from another seed, on 25 random pairs of this sort, ended over 0.1 eV lower for 8 of 129 structures and as much higher for 1 (by at most 1.2 eV, or 11% of that one's binding against free atoms). It found 6 forms that the first hadn't, and missed 3. With a denser mesh (and a metal one layer thicker) or a wider sheet, the binding per atom of 12 clusters of four against free atoms moved by at most 0.09 eV (2%). Heaped less flat moved by at most 0.11 eV (10% of its mean size), but for one case whose new search missed the lowest heap, by 2.0 eV.", "energies_eV": {"binding per atom, against lone adatoms": {"r²SCAN+rVV10": 0.32, "PBEsol": 0.35, "rev-vdW-DF2": 0.3, "HSE06+D3(BJ)": 0.27}, "binding of the last atom, against a lone adatom": {"r²SCAN+rVV10": 0.64, "PBEsol": 0.7, "rev-vdW-DF2": 0.61, "HSE06+D3(BJ)": 0.54}, "binding per atom, against free atoms": {"r²SCAN+rVV10": 1.31, "PBEsol": 1.22, "rev-vdW-DF2": 1.18, "HSE06+D3(BJ)": 1.37}}, "agreement_on_the_sign": {"binding per atom, against lone adatoms": "all 4 methods agree"}, "forms_not_found": {"heaped": "Of the heaped structures that r²SCAN+rVV10 followed, 7 became flat."}, "structures_in_r²SCAN+rVV10": {"surface_cell_ang": [[12.58, 0.0], [-6.29, 10.89]], "flat": {"shape": "a line", "raised_atoms": 0, "distances_between_neighbours_ang": [3.02], "each_atom's_nearest_in_the_slab_ang": ["O 2.48, H 2.77, H 2.84, H 2.84", "H 2.61, H 2.75, O 2.79"], "heights_over_the_clean_slab's_highest_atom_but_H_ang": [2.49, 2.62], "largest_move_of_a_slab_atom_but_H_ang": 0.09, "bader_charge_e": 0.11, "atoms'_Hirshfeld_moments_muB": [0.8, 0.8], "moment_of_the_cell_muB": 2.0, "highest_filled_and_lowest_empty_level_on_the_mesh_from_the_vacuum_eV": [-3.6, -2.46], "binding_within_the_cluster_lifted_off_and_frozen_eV": 1.42, "binding_of_that_frozen_cluster_to_the_slab_eV": 1.21, "distance_to_its_periodic_image_ang": 10.1, "atoms_from_its_middle_ang": ["In -1.30 -0.76 -0.07", "In 1.30 0.76 0.07"], "nearest_slab_atoms_ang": ["O -1.17 -0.68 -2.54", "H 2.27 -0.71 -1.85", "H -0.14 2.31 -1.70", "H -0.45 -0.03 -2.60", "O 1.71 -0.25 -2.50", "H -2.63 1.15 -1.69", "H -3.63 -0.91 -1.68", "H 0.89 -2.44 -1.70", "O 2.38 2.41 -2.55", "O -0.18 1.97 -2.60", "H -1.57 -3.61 -1.72"]}}, "states_in_HSE06+D3(BJ)": {"flat": {"moment_of_the_cell_muB": 2.0, "highest_filled_and_lowest_empty_level_on_the_mesh_from_the_vacuum_eV": [-3.62, -2.31]}, "clean slab": {"band_edges_from_the_vacuum_on_a_3x3_mesh_through_Gamma_eV": [-6.32, -0.63]}}, "lone_adatom": {"binding_against_the_free_atom_eV": {"r²SCAN+rVV10": 0.99, "PBEsol": 0.87, "rev-vdW-DF2": 0.88, "HSE06+D3(BJ)": 1.1}, "in_r²SCAN+rVV10": {"each_atom's_nearest_in_the_slab_ang": ["O 2.40, H 2.68"], "heights_over_the_clean_slab's_highest_atom_but_H_ang": [2.33], "largest_move_of_a_slab_atom_but_H_ang": 0.06, "bader_charge_e": 0.11, "atoms'_Hirshfeld_moments_muB": [0.6], "moment_of_the_cell_muB": 1.0, "highest_filled_and_lowest_empty_level_on_the_mesh_from_the_vacuum_eV": [-3.01, -2.09]}}, "free_atom's_unpaired_electrons": {"r²SCAN+rVV10": 1.0, "PBEsol": 1.0, "rev-vdW-DF2": 1.0, "HSE06+D3(BJ)": 1.0}, "clean_slab_in_r²SCAN+rVV10": {"band_edges_from_the_vacuum_on_a_3x3_mesh_through_Gamma_eV": [-5.57, -0.57]}, "run_times": ["relaxations with a learned potential, and not DFT, 4 runs (155 to 156 atoms): 1 to 11 s each on one shared H100.", "search for a cluster's structures on the learned potential PET-MAD-S v1.6.0, 2 runs (155 to 156 atoms): 461 to 1,305 s each on 8 vCPUs (AMD EPYC).", "search for a cluster's structures on the learned potential PET-OMat-S v1.0.0, 2 runs (155 to 156 atoms): 537 to 1,135 s each on 8 vCPUs (Intel Xeon).", "r²SCAN+rVV10 points of a first look at a cluster, in the DFT code, 5 runs (155 to 156 atoms): 109 to 292 s each on 8 vCPUs (AMD EPYC, Intel Xeon).", "r²SCAN+rVV10 points of a first look at a cluster (first steps chosen on PET-MAD-S v1.6.0, corrected to them), in the DFT code, 9 runs (155 to 156 atoms): 123 to 364 s each on 8 vCPUs (AMD EPYC, AMD EPYC 9755, Intel Xeon).", "r²SCAN+rVV10 points of a first look at a cluster (first steps chosen on PET-OMat-S v1.0.0, corrected to them), in the DFT code, 9 runs (155 to 156 atoms): 117 to 276 s each on 8 vCPUs (AMD EPYC, AMD EPYC 9755, Intel Xeon).", "r²SCAN+rVV10 points that relax a cluster (first steps chosen on PET-OMat-S v1.0.0, corrected to them), in the DFT code, 5 runs (155 to 156 atoms): 315 to 1,098 s each on 8 vCPUs (AMD EPYC, Intel Xeon).", "r²SCAN+rVV10 points that relax a cluster (first steps chosen on PET-MAD-S v1.6.0, corrected to them), in the DFT code, 5 runs (155 to 156 atoms): 156 to 1,177 s each on 8 vCPUs (AMD EPYC, Intel Xeon).", "r²SCAN+rVV10 points that relax a cluster, in the DFT code, 2 runs (155 to 156 atoms): 77 to 268 s each on 8 vCPUs (AMD EPYC, Intel Xeon).", "r²SCAN+rVV10 points that relax a cluster, with the search for lower states, in the DFT code, 2 runs (155 to 156 atoms): 641 to 1,139 s each on 16 vCPUs (AMD EPYC, Intel Xeon).", "r²SCAN+rVV10 points that relax a cluster, with the search for lower states (first steps chosen on PET-MAD-S v1.6.0, corrected to them), in the DFT code, 2 runs (155 to 156 atoms): 349 to 981 s each on 16 vCPUs (AMD EPYC, Intel Xeon).", "PBEsol points that relax a cluster, with the search for lower states, in the DFT code (156 atoms): 928 s on 16 vCPUs (Intel Xeon).", "rev-vdW-DF2 points that relax a cluster, with the search for lower states, in the DFT code (156 atoms): 883 s on 16 vCPUs (Intel Xeon).", "HSE06+D3(BJ) single point of a cluster on its slab, with the search for lower states, in the DFT code, 2 runs (155 to 156 atoms): 1,397 to 2,102 s each on 32 vCPUs (Intel Xeon).", "r²SCAN+rVV10 single points of a cluster lifted off its slab, with the search for lower states, in the DFT code (2 atoms): 148 s on 8 vCPUs (AMD EPYC).", "r²SCAN+rVV10 relaxation of a clean slab (154 atoms): 156 s on 16 vCPUs (AMD EPYC).", "test of whether clusters break a slab's bonds, on the learned potential PET-MAD-S v1.6.0 (158 atoms): 333 s on 4 vCPUs (AMD EPYC).", "test of whether clusters break a slab's bonds, on the learned potential PET-OMat-S v1.0.0 (158 atoms): 528 s on 4 vCPUs (AMD EPYC).", "drawing of a cluster's random starts, 14 runs (155 to 160 atoms): 2 to 3 s each on 4 vCPUs (Intel Xeon).", "PBEsol relaxation of a clean slab, 2 runs (154 atoms): 37 to 89 s each on 16 vCPUs (AMD EPYC).", "PBEsol points that relax a cluster, with the search for lower states (first steps chosen on PET-MAD-S v1.6.0, corrected to them), in the DFT code (155 atoms): 507 s on 16 vCPUs (Intel Xeon).", "rev-vdW-DF2 relaxation of a clean slab, 2 runs (154 atoms): 47 to 117 s each on 16 vCPUs (AMD EPYC).", "rev-vdW-DF2 points that relax a cluster, with the search for lower states (first steps chosen on PET-MAD-S v1.6.0, corrected to them), in the DFT code (155 atoms): 193 s on 16 vCPUs (AMD EPYC).", "r²SCAN+rVV10 single point of a clean slab, with the search for lower states, in the DFT code (154 atoms): 119 s on 16 vCPUs (AMD EPYC).", "r²SCAN+rVV10 states of a free atom in the DFT code (1 atoms): 224 s on 8 vCPUs (AMD EPYC).", "r²SCAN+rVV10 single point of a clean slab, for its band edges, in the DFT code (154 atoms): 10 s on one H200.", "PBEsol single point of a clean slab, with the search for lower states, in the DFT code (154 atoms): 77 s on 16 vCPUs (AMD EPYC).", "PBEsol states of a free atom in the DFT code (1 atoms): 118 s on 8 vCPUs (AMD EPYC).", "rev-vdW-DF2 single point of a clean slab, with the search for lower states, in the DFT code (154 atoms): 87 s on 16 vCPUs (AMD EPYC).", "rev-vdW-DF2 states of a free atom in the DFT code (1 atoms): 142 s on 8 vCPUs (AMD EPYC).", "HSE06+D3(BJ) single point of a clean slab, with the search for lower states, in the DFT code (154 atoms): 43 s on one H200.", "HSE06+D3(BJ) states of a free atom in the DFT code (1 atoms): 234 s on 8 vCPUs (AMD EPYC).", "HSE06+D3(BJ) single point of a clean slab, for its band edges, in the DFT code (154 atoms): 13 s on one H100."]}